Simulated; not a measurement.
{"formula": "LiAu(IO3)4", "space_group": "P-1", "property": "effective masses", "method": {"name": "r²SCAN+rVV10 without spin–orbit coupling or phonons, as the bare bands' conductivity masses, averaged over each edge's carriers at 300 K", "program": "The DFT code and BoltzTraP2 26.3.1"}, "notes": ["A carrier's mass is the harmonic mean over directions.", "The distance to the next band is the least at one k-point, among the states within 0.1 eV of the edge.", "Spin–orbit coupling on its heavy atoms can change the masses markedly.", "Coordinates of k are in the reciprocal axes of the conventional cell.", "The remaining notes are on the crystal's structure and ground state.", "In our tests on compounds of Rh, Ir, Pd, Pt or Au with oxygen or a halogen, the gap in r²SCAN+rVV10 was typically 30 to 50% narrower than HSE06's, which may itself be too wide."], "caution": "Some of these results are doubtful; see the notes after them.", "structure": {"cell": {"a": 4.809, "b": 6.595, "c": 8.452, "alpha": 96.98, "beta": 87.92, "gamma": 86.04}, "sites": [["Li", "1a", 0, 0, 0], ["Au", "1c", 0, 0.5, 0], ["I", "2i", 0.0018, 0.3135, 0.3396], ["I", "2i", 0.4801, 0.1827, 0.7515], ["O", "2i", 0.1345, 0.2748, 0.1225], ["O", "2i", 0.1858, 0.0354, 0.7817], ["O", "2i", 0.3029, 0.4481, 0.8278], ["O", "2i", 0.2805, 1.1477, 0.403], ["O", "2i", 0.1599, 0.5582, 0.3831], ["O", "2i", 0.3334, 0.8418, 0.0744]], "relaxed_in": "r²SCAN+rVV10", "starting_structure": "a guess, made by putting other elements into another crystal's structure, and relaxing or resizing it with learned potentials"}, "values": {"electron_mass_mₑ": 4.4, "electron_masses_by_direction_mₑ": {"at 8° from c": 2.4, "at 5° from the normal to the ac plane": 6.2, "at 7° from a": 11}, "electron_density_of_states_mass_mₑ": 5.4, "effective_density_of_conduction_states_at_300_K_per_cm3": 3.2e+20, "conduction_bottom_at": "Γ", "distance_to_the_next_conduction_band_eV": 1.53, "hole_mass_mₑ": 2.2, "hole_masses_by_direction_mₑ": {"at 16° from a": 1.7, "at 13° from c": 1.9, "at 11° from the normal to the ac plane": 4.2}, "hole_density_of_states_mass_mₑ": 2.3, "effective_density_of_valence_states_at_300_K_per_cm3": 8.7e+19, "valence_top_at": "zone-boundary point k = (0, 0.5, 0)", "distance_to_the_next_valence_band_eV": 0.18}, "ground_state": {"method": "r²SCAN+rVV10", "program": "dft", "energy_above_hull_meV_per_atom": 0, "magnetic_order": "none"}, "notes_on_the_results": {"notes": ["The remaining notes are on the crystal's structure and ground state.", "The crystal's relaxation moved far from the starting structure.", "The crystal's strongest bonds, judged by their lengths, formed layers before its relaxation, and now form a three-dimensional network."], "on_the_method": {"known_error": "We have no test on bands as narrow as its electrons', whose masses depend strongly on the functional, and whose real carriers often hop as small polarons, while in our tests the holes' masses of nine semiconductors were 13% off HSE06's."}}, "run_times": {"this_property": ["r²SCAN+rVV10 single point with band energies, 5 runs (18 atoms, 40 k-points): from 9 s (bands at 99 k-points) to 40 s (bands at 320 k-points) on 16 vCPUs, summing to 96 s.", "r²SCAN+rVV10 single point with band energies (18 atoms, 40 k-points, bands at 1 k-point): 18 s on 4 vCPUs (Intel Xeon).", "BoltzTraP2, band interpolation and Boltzmann transport (18 atoms, 5 bands, 467 irreducible k-points): 8 s on 4 vCPUs (Intel Xeon).", "Together these used 27 vCPU-minutes."]}}